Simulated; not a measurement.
{"series": "Wet etching by OH⁻, with 3 further water molecules: Si(NH₂)–NHSiH₃, with NH₂ or NHSiH₃ on the centre", "what_changes": "the number of NHSiH₃ groups on the centre", "about": "These values are gathered from the members' own records, and the series may have further members that aren't given here. A pair of members is compared in the methods that have both. The methods disagree on it if two put it in opposite orders, each by more than any stated margin, and it's otherwise too close to tell if one is within that margin. Signs are counted likewise. A percentage is null where the mean size is within the margin. Agreement between methods doesn't show that they're right.", "quantities": [{"quantity": "the free-energy barrier at 25 °C, in kJ/mol, as the largest rise from the separate reactants, their complex or an intermediate", "methods_and_checks": ["Each cluster is a free molecule, whose name gives the bond that breaks after a dash, or as atoms 1 and 2 of its SMILES, and one step's rate isn't a film's etch rate. The functionals' values are def2-TZVPD single points by PySCF 2.15.1, in SMD water unless another continuum is named, on B3LYP-D4's structures, which a learned potential proposed, and with B3LYP-D4's vibrations. Any CCSD(T) is Psi4 1.11's DLPNO, with MP2's correction to the basis limit and ωB97M-V's solvation. The separate reactants are the cluster alone, and the etchant with its waters, each at 1 mol/L but for water, which is pure. Every method's barrier is along the path whose top is the lowest found by ωB97M-V, though it may start from a minimum beside that path, and every method's highest free energy is on that same path, which needn't be the lowest by the other methods. These calculations missed their check against measurements. ωB97M-V's barriers are 13 kJ/mol (17%) off on average for molecules in water, and order 49 of 53 clearly different pairs rightly, but its differences are about as far off as the measured ones are large. Against films' etch rates it's 27 kJ/mol (30%) off for Si, Ge and their compounds, and 44 (54%) too low for metals' oxides. It orders only 24 of 35 clear pairs of films rightly, and wrongly makes nitride faster than silica in dilute HF, and Ge slower than Si in H₂O₂.", "Water's own path also runs in such a bath, so a barrier above water's doesn't mean that this etchant slows the step."], "members": [{"member": "Si(NH₂)₃–NHSiH₃", "note": "Associative.", "ωB97M-V": 66.9, "PBE0-D3(BJ)": 67.7, "r²SCAN-D4": 61.2, "LC-ωPBE-D3(BJ)": 69.7, "CCSD(T)": 69.2, "ωB97M-V in C-PCM": 77.7}, {"member": "Si(NHSiH₃)(NH₂)₂–NHSiH₃", "note": "Associative.", "ωB97M-V": 58.8, "PBE0-D3(BJ)": 61.6, "r²SCAN-D4": 55.8, "LC-ωPBE-D3(BJ)": 62.9, "ωB97M-V in C-PCM": 66.4}, {"member": "Si(NHSiH₃)₂(NH₂)–NHSiH₃", "note": "Associative.", "ωB97M-V": 55.1, "PBE0-D3(BJ)": 57.6, "r²SCAN-D4": 50.4, "LC-ωPBE-D3(BJ)": 59.8, "ωB97M-V in C-PCM": 59.0}], "agreement": {"margin": 4.0, "all methods": {"on_each_member's_sign": {"agree": 3, "disagree": 0}, "on_each_pair's_order": {"agree": 2, "disagree": 0, "too_close_to_tell": 1}}, "PBE0-D3(BJ) against ωB97M-V": {"on_each_member's_sign": {"agree": 3, "disagree": 0}, "on_each_pair's_order": {"agree": 2, "disagree": 0, "too_close_to_tell": 1}, "mean_difference": 2.03, "mean_absolute_difference_as_percent_of_the_mean_size": 3.4, "mean_absolute_difference_in_changes_between_members_as_percent_of_their_mean_size": 16.9}, "r²SCAN-D4 against ωB97M-V": {"on_each_member's_sign": {"agree": 3, "disagree": 0}, "on_each_pair's_order": {"agree": 2, "disagree": 0, "too_close_to_tell": 1}, "mean_difference": -4.47, "mean_absolute_difference_as_percent_of_the_mean_size": 7.4, "mean_absolute_difference_in_changes_between_members_as_percent_of_their_mean_size": 22.9}, "LC-ωPBE-D3(BJ) against ωB97M-V": {"on_each_member's_sign": {"agree": 3, "disagree": 0}, "on_each_pair's_order": {"agree": 2, "disagree": 0, "too_close_to_tell": 1}, "mean_difference": 3.87, "mean_absolute_difference_as_percent_of_the_mean_size": 6.4, "mean_absolute_difference_in_changes_between_members_as_percent_of_their_mean_size": 16.1}, "ωB97M-V in C-PCM against ωB97M-V": {"on_each_member's_sign": {"agree": 3, "disagree": 0}, "on_each_pair's_order": {"agree": 2, "disagree": 0, "too_close_to_tell": 1}, "mean_difference": 7.43, "mean_absolute_difference_as_percent_of_the_mean_size": 12.3, "mean_absolute_difference_in_changes_between_members_as_percent_of_their_mean_size": 58.5}}}, {"quantity": "the path's highest free energy above the separate reactants at 25 °C, in kJ/mol", "methods_and_checks": ["Each cluster is a free molecule, whose name gives the bond that breaks after a dash, or as atoms 1 and 2 of its SMILES, and one step's rate isn't a film's etch rate. The functionals' values are def2-TZVPD single points by PySCF 2.15.1, in SMD water unless another continuum is named, on B3LYP-D4's structures, which a learned potential proposed, and with B3LYP-D4's vibrations. Any CCSD(T) is Psi4 1.11's DLPNO, with MP2's correction to the basis limit and ωB97M-V's solvation. The separate reactants are the cluster alone, and the etchant with its waters, each at 1 mol/L but for water, which is pure. Every method's barrier is along the path whose top is the lowest found by ωB97M-V, though it may start from a minimum beside that path, and every method's highest free energy is on that same path, which needn't be the lowest by the other methods. These calculations missed their check against measurements. ωB97M-V's barriers are 13 kJ/mol (17%) off on average for molecules in water, and order 49 of 53 clearly different pairs rightly, but its differences are about as far off as the measured ones are large. Against films' etch rates it's 27 kJ/mol (30%) off for Si, Ge and their compounds, and 44 (54%) too low for metals' oxides. It orders only 24 of 35 clear pairs of films rightly, and wrongly makes nitride faster than silica in dilute HF, and Ge slower than Si in H₂O₂.", "Water's own path also runs in such a bath, so a barrier above water's doesn't mean that this etchant slows the step."], "members": [{"member": "Si(NH₂)₃–NHSiH₃", "ωB97M-V": 66.9, "PBE0-D3(BJ)": 67.7, "r²SCAN-D4": 61.2, "LC-ωPBE-D3(BJ)": 69.7, "CCSD(T)": 69.2, "ωB97M-V in C-PCM": 77.7}, {"member": "Si(NHSiH₃)(NH₂)₂–NHSiH₃", "ωB97M-V": 58.8, "PBE0-D3(BJ)": 61.6, "r²SCAN-D4": 55.8, "LC-ωPBE-D3(BJ)": 62.9, "ωB97M-V in C-PCM": 66.4}, {"member": "Si(NHSiH₃)₂(NH₂)–NHSiH₃", "ωB97M-V": 55.1, "PBE0-D3(BJ)": 57.6, "r²SCAN-D4": 50.4, "LC-ωPBE-D3(BJ)": 59.8, "ωB97M-V in C-PCM": 59.0}], "agreement": {"margin": 4.0, "all methods": {"on_each_member's_sign": {"agree": 3, "disagree": 0}, "on_each_pair's_order": {"agree": 2, "disagree": 0, "too_close_to_tell": 1}}, "PBE0-D3(BJ) against ωB97M-V": {"on_each_member's_sign": {"agree": 3, "disagree": 0}, "on_each_pair's_order": {"agree": 2, "disagree": 0, "too_close_to_tell": 1}, "mean_difference": 2.03, "mean_absolute_difference_as_percent_of_the_mean_size": 3.4, "mean_absolute_difference_in_changes_between_members_as_percent_of_their_mean_size": 16.9}, "r²SCAN-D4 against ωB97M-V": {"on_each_member's_sign": {"agree": 3, "disagree": 0}, "on_each_pair's_order": {"agree": 2, "disagree": 0, "too_close_to_tell": 1}, "mean_difference": -4.47, "mean_absolute_difference_as_percent_of_the_mean_size": 7.4, "mean_absolute_difference_in_changes_between_members_as_percent_of_their_mean_size": 22.9}, "LC-ωPBE-D3(BJ) against ωB97M-V": {"on_each_member's_sign": {"agree": 3, "disagree": 0}, "on_each_pair's_order": {"agree": 2, "disagree": 0, "too_close_to_tell": 1}, "mean_difference": 3.87, "mean_absolute_difference_as_percent_of_the_mean_size": 6.4, "mean_absolute_difference_in_changes_between_members_as_percent_of_their_mean_size": 16.1}, "ωB97M-V in C-PCM against ωB97M-V": {"on_each_member's_sign": {"agree": 3, "disagree": 0}, "on_each_pair's_order": {"agree": 2, "disagree": 0, "too_close_to_tell": 1}, "mean_difference": 7.43, "mean_absolute_difference_as_percent_of_the_mean_size": 12.3, "mean_absolute_difference_in_changes_between_members_as_percent_of_their_mean_size": 58.5}}}]}